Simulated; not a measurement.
{"reaction": "AlCl2F + HF → AlClF2 + HCl", "what": "Protolysis in the gas: the F of HF takes the place of Cl on Al, and that leaves with its H.", "about": "One reaction of two uncharged molecules in the gas. The first is a precursor for atomic layer or chemical vapour deposition, a fragment of one or the product of its earlier exchanges, and the other a co-reactant, etchant, by-product or radical that it may meet. Such reactions run where doses overlap, and are only analogues of those on a surface. The reaction was listed by rule, so the same pair may react faster in another way, and its molecules may never have been made. Each is taken as a monomer, though some, such as BH3 and many of Al's, dimerise. Formulas show which atoms are joined, and no multiple bonds.", "method": {"program": "PySCF 2.15.1, in Gaussian basis sets with density fitting. Elements beyond Kr have scalar-relativistic core potentials, and lighter ones no relativity.", "search": "The learned potential OrbMol-v2 searched each molecule's shapes, conformers and spins. It sought the path from random guesses with the bonds half made, and by drawing the free molecules together, and followed each saddle down on both sides. Isomers of one complex are taken to interconvert freely.", "structures": "The lowest few forms of each molecule and the lowest path's saddles were relaxed in ωB97X-D3(BJ), in def2-TZVP with def2-SVP on C and H. So were that path's intermediates, and the reactants' complex and the deepest one where the potential binds them by over 34 kJ/mol, in one whole spin. That functional also gave the harmonic vibrations (by finite differences), the dipoles, the Mayer bond orders and the Hirshfeld charges, whose free atoms are spherical, spin-restricted Hartree–Fock ones.", "energies": "Single points on those structures in def2-TZVPD, with no counterpoise correction. ωB97M-V is the main method, and each molecule has the spin that is lowest in it. Open shells are unrestricted, and so is a singlet saddle, pair's complex or molecule with a partly filled d shell, where ωB97X-D3(BJ) finds that lower. Those states were tested for stability only in that functional, from which the others start. The d⁰ molecules of Cr, Ru and Os were tested too, unless a doubt says otherwise, but are taken as open shells only where all four functionals prefer that by 8 kJ/mol or more, since exact exchange favours it. Other singlet molecules are restricted and untested. r²SCAN has no exact exchange, and usually puts barriers too low. Spin–orbit coupling is left out, but for the levels of free O, OH and halogen atoms, which are from separate first-order PBE0 runs in our DFT code.", "CCSD(T)": "On restricted Hartree–Fock orbitals with a frozen core, in def2-TZVPP, plus MP2's change on going to def2-QZVPP. It isn't extrapolated to a complete basis. Transition metals' outer s and p shells, and the d shells of Ga to Br and In to I, are correlated in these valence bases with no counterpoise correction, which overbinds their saddles and complexes (by up to 26 kJ/mol, or 39%, in a few tests in MP2).", "thermal_terms": "Ideal gases at 1 bar, of rigid rotors with unscaled harmonic vibrations, each in one conformer. The entropy of modes under about 100 cm⁻¹ is damped by Grimme's formula. All the methods share these terms.", "rates": "Transition-state theory from the free reactants over each saddle, with Eckart's tunnelling. That is in series with their meeting, as hard spheres 5 Å across, and with the products' parting, by detailed balance with such a meeting (or for a single product, with its falling apart at kT/h). They're forward rates, in the limit of high pressure, with any complex in a steady state. An error of 10 kJ/mol changes one eightfold at 300 °C. The shared entropies' error can be tenfold too, and isn't in the spread."}, "known_errors": ["Against measurements on small molecules, ωB97M-V missed three of our five marks. Its reaction enthalpies are off by 7 kJ/mol on average (8%) in 27 cases with no transition metal, which passed, and by 20 (24%) in 14 with one, which missed. Its 16 rates of abstraction are off threefold on average, which passed. Its 12 other rates are off twentyfold, and their changes between like cases by 106%, which missed. The worst are its only two of transition metals: Ti(NMe2)4 with NH3 is ten million times too slow, for no known reason, and Fe(CO)4 with H2, which changes spin, 20,000 times too fast. Its 20 activation energies are off by 7 kJ/mol (42%), which missed. In that order CCSD(T), which lacks that Ti case, is off by 6%, 16%, elevenfold, eightfold and 21%. Four more cases have no calculated rate. Nearly all the rates are of silanes and germanes, and none is of Mo, W, Ru, Rh or Ir, nor of an exchange between centres, a silylation, an addition to an oxo or a transfer of O.", "In 47 random cases with a rate, most of them small, a separate search from other random starts gave one over ten times higher in 1 (2%), by 300,000 times, and over ten times lower in 2.", "DFT refines only the potential's lowest saddle for a stage, unless that fails. "], "molecules": {"AlCl2F": {"spin": "singlet", "reacting_bonds": ["Al–Cl 2.06 Å, order 1.27"], "charges_e": ["Al +0.64"], "dipole_D": 0.42, "symmetry_number": 2}, "HF": {"spin": "singlet", "reacting_bonds": ["H–F 0.93 Å, order 0.97"], "dipole_D": 1.9, "symmetry_number": 1}, "AlClF2": {"spin": "singlet", "reacting_bonds": ["Al–F 1.64 Å, order 1.15"], "charges_e": ["Al +0.75"], "dipole_D": 0.44, "symmetry_number": 2}, "HCl": {"spin": "singlet", "reacting_bonds": ["H–Cl 1.28 Å, order 0.99"], "dipole_D": 1.26, "symmetry_number": 1}}, "reaction_enthalpy_at_298_K_kJ_mol": {"ωB97M-V": -24.8, "PW6B95-D3(BJ)": -23.8, "PBE0-D3(BJ)": -19.2, "r²SCAN-D4": -25.8, "CCSD(T)": -26.7, "range": "7.5 kJ/mol, 31% of their mean size", "signs": "agree"}, "of_which_zero_point_kJ_mol": -4.1, "reaction_entropy_at_298_K_J_mol_K": 1.5, "ωB97M-V_reaction_free_energy_at_1_bar_kJ_mol": {"100 °C": -25.3, "200 °C": -25.5, "300 °C": -25.6, "400 °C": -25.6}, "paths": [{"whole_spin": "singlet", "tries": 192, "path": "The lowest found. A lower one may exist.", "stages": [{"saddle_between": "the reactants' complex and the products' complex, by descents in DFT", "imaginary_mode_cm-1": "655i", "enthalpy_over_the_free_reactants_at_298_K_kJ_mol": {"ωB97M-V": -45.3, "PW6B95-D3(BJ)": -44.9, "PBE0-D3(BJ)": -49.9, "r²SCAN-D4": -62.1, "CCSD(T)": -39.7, "range": "22.4 kJ/mol, 46% of their mean size", "signs": "agree"}, "of_which_zero_point_kJ_mol": -2.8, "entropy_at_298_K_J_mol_K": -137.2, "parting": ["Al–Cl 2.29 Å, order 0.70", "H–F 1.24 Å, order 0.34"], "forming": ["Al–F 1.78 Å, order 0.72", "H–Cl 1.51 Å, order 0.55"], "charge_on_the_first_reactants_atoms_e": 0.02, "structure_Å": "Al 0.00 0.00 0.00; Cl -0.58 0.71 1.86; Cl 2.02 0.83 -0.69; F -0.13 -1.59 -0.40; F -0.46 1.06 -1.35; H 0.77 1.25 -1.40"}], "lowest_complexes_found": [{"what": "the products' complex", "enthalpy_over_the_free_reactants_at_298_K_kJ_mol": {"ωB97M-V": -69.3, "PW6B95-D3(BJ)": -68.3, "PBE0-D3(BJ)": -64.7, "r²SCAN-D4": -73.2, "range": "8.5 kJ/mol, 12% of their mean size", "signs": "agree"}, "entropy_at_298_K_J_mol_K": -112.2, "parting": ["Al–Cl 2.48 Å, order 0.42", "H–F 2.50 Å, order 0.00"], "forming": ["Al–F 1.66 Å, order 1.07", "H–Cl 1.29 Å, order 0.93"], "charge_on_the_first_reactants_atoms_e": 0.13}, {"what": "the reactants' complex", "enthalpy_over_the_free_reactants_at_298_K_kJ_mol": {"ωB97M-V": -60.5, "PW6B95-D3(BJ)": -58.4, "PBE0-D3(BJ)": -57.4, "r²SCAN-D4": -64.1, "range": "6.7 kJ/mol, 11% of their mean size", "signs": "agree"}, "entropy_at_298_K_J_mol_K": -125.1, "parting": ["Al–Cl 2.08 Å, order 1.23", "H–F 0.95 Å, order 0.88"], "forming": ["Al–F 2.01 Å, order 0.39", "H–Cl 3.69 Å, order 0.00"], "charge_on_the_first_reactants_atoms_e": -0.23}]}], "rates": {"°C": [100, 200, 300, 400], "log10_rate_constant_cm3_per_molecule_and_s": {"ωB97M-V": [-9.3, -9.3, -9.5, -9.8], "PW6B95-D3(BJ)": [-9.3, -9.3, -9.5, -9.8], "PBE0-D3(BJ)": [-9.3, -9.2, -9.3, -9.5], "r²SCAN-D4": [-9.3, -9.2, -9.2, -9.2], "CCSD(T)": [-9.3, -9.4, -9.8, -10.1], "range": [0.0, 0.2, 0.6, 0.9]}, "ωB97M-V_log10_chance_per_collision": [0.0, -0.1, -0.3, -0.6], "ωB97M-V_limited_at_300_°C_by": "the reactants' meeting, so this is only a ceiling, and the need to line up can make the real rate far lower", "ωB97M-V_tunnelling_factor_at_the_highest_saddle": [1.0, 1.0, 1.0, 1.0]}, "doubts": ["Some of these results are doubtful; see the notes after them."], "notes_on_the_results": {"doubts": ["Its highest saddle lies below the free reactants in electronic energy, where transition-state theory overstates the rate. No barrier was sought on the way into the complex before it."]}, "run_times": ["search over shapes, conformers and spins, with the learned potential OrbMol-v2, 4 runs (2 to 4 atoms): 10 to 16 s each on 4 vCPUs (AMD EPYC).", "ωB97X-D3(BJ) relaxations and vibrations, and single points in four functionals, in PySCF, 4 runs (2 to 4 atoms): 8 to 91 s each on 4 vCPUs (AMD EPYC).", "search for a reaction's path, with the learned potential OrbMol-v2, 2 runs (6 atoms): 98 to 180 s each on 16 vCPUs (AMD EPYC, Intel Xeon).", "ωB97X-D3(BJ) saddle search and vibrations, and single points in four functionals, in PySCF (6 atoms): 435 s on 8 vCPUs (AMD EPYC).", "ωB97X-D3(BJ) relaxation of a complex, its vibrations, and single points in four functionals, in PySCF, 2 runs (6 atoms): 199 to 204 s each on 8 vCPUs (AMD EPYC, Intel Xeon).", "CCSD(T) in a triple-zeta basis, and MP2 in that and a quadruple-zeta one, in PySCF (6 atoms): 158 s on 8 vCPUs (AMD EPYC).", "CCSD(T) in a triple-zeta basis, and MP2 in that and a quadruple-zeta one, in PySCF, 4 runs (2 to 4 atoms): 4 to 62 s each on 4 vCPUs (AMD EPYC)."]}